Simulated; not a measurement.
{"formula": "RbRh3S5", "space_group": "C2/m", "property": "Bader charges", "method": {"name": "r²SCAN, with Bader's analysis of the density", "program": "our DFT code", "known_error": "In our tests on over 100 crystals, our DFT code's and VASP's mean charges of an element differed by 0.01 e in the median, and by about 0.3 e at most, in perchlorates, where our DFT code's match a calculation with all the electrons."}, "notes": ["Sites are numbered by element in the order of the structure's list, and are given only where an element's atoms differ by 0.05 e or more.", "A Bader charge is not an oxidation state: in a salt it's usually smaller, and in an alloy it also counts how the atoms share the space.", "Our own script averages the atoms' charges, and gives any maximum of the density on a bond between two like atoms of a non-metal or metalloid to those atoms."], "caution": "The crystal's structure or ground state is in some doubt; see the notes after the results.", "structure": {"cell": {"a": 19.154, "b": 3.554, "c": 12.262, "beta": 123.3}, "sites": [["Rb", "4i", 0.2471, 0, 0.3301], ["Rh", "2a", 0, 0, 0], ["Rh", "2c", 0, 0, 0.5], ["Rh", "4i", 0.3383, 0, 0.1141], ["Rh", "4i", 0.4812, 0, 0.7286], ["S", "4i", 0.0701, 0, 0.8888], ["S", "4i", 0.0898, 0, 0.4156], ["S", "4i", 0.2424, 0, 0.8893], ["S", "4i", 0.4198, 0, 0.8524], ["S", "4i", 0.4314, 0, 0.3517]], "relaxed_in": "r²SCAN", "starting_structure": "a guess, made by putting other elements into another crystal's structure, and relaxing or resizing it with learned potentials"}, "values": {"mean_charges_e": {"Rb": 0.82, "Rh": 0.61, "S": -0.53}, "charges_of_unlike_sites_e": {"Rh1": 0.65, "Rh2": 0.63, "Rh3": 0.6, "Rh4": 0.6, "S1": -0.53, "S2": -0.58, "S3": -0.43, "S4": -0.6, "S5": -0.51}, "mean_basin_volumes_Å3": {"Rb": 26.5, "Rh": 14.1, "S": 21.1}}, "ground_state": {"method": "r²SCAN", "program": "our DFT code", "energy_above_hull_meV_per_atom": 0, "magnetic_order": "none"}, "notes_on_the_results": {"notes": ["The remaining notes are on the crystal's structure and ground state.", "In r²SCAN, a gap as narrow as this crystal's is often half the real one, or less."]}, "run_times": {"this_property": ["Our DFT code, r²SCAN single point with Bader charges (18 atoms, 135 k-points): 25 s on 16 vCPUs (Intel Xeon)."]}}